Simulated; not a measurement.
{"series": "Adsorption of the hydrides of C, N, O and F on hydroxylated bixbyite Y₂O₃(111), with 3.1 bridging OH per nm², beyond DFT", "what_changes": "the element", "about": "These values are gathered from the members' own records, and the series may have further members that aren't given here. A pair of members is compared in the methods that have both. The methods disagree on it if two put it in opposite orders, each by more than any stated margin, and it's otherwise too close to tell if one is within that margin. Signs are counted likewise. A percentage is null where the mean size is within the margin. Agreement between methods doesn't show that they're right.", "quantities": [{"quantity": "adsorption energy, in eV", "methods_and_checks": ["Plane-wave PAW DFT, with one adsorbate in a periodic slab's cell. A learned potential proposed the poses, r²SCAN+rVV10 relaxed the best, and the other functionals took its lowest structure, which they relaxed again on metals and left as it was elsewhere, so another form may be lower in them. Each value is for the lowest structure found in which the adsorbate stays whole, counted from the clean slab and the free adsorbate, and is negative for binding. A member that reacted in every start, or in effect in its lowest structure, is missing. Reactions weren't searched for and no barrier was calculated, so a member with no remark on a lower product may be only metastable too. Members can also differ in their cell, as each one's coverage shows, and unlike surfaces in their slab's thickness and in how fully they're ended. The methods beyond DFT are single points on r²SCAN+rVV10's structures. The RPA takes the whole slab and PBEsol's orbitals, and rSE adds renormalised single excitations. A CCSD(T)-corrected value is RPA+rSE's on the slab, or failing that r²SCAN+rVV10's, plus CCSD(T)'s difference from it on a capped cluster."], "members": [{"member": "NH3", "note": "0.5 per nm²; N bonded to the surface's Y at 2.53 Å, hydrogen-bonded, with 1 Y–O bond of the slab opened; in r²SCAN+rVV10 its class is unchecked against measurements; in RPA+rSE its class is unchecked against measurements", "RPA+rSE": -0.81, "RPA": -0.76, "r²SCAN+rVV10": -0.85, "rev-vdW-DF2": -0.79, "RPBE-D3": -0.77, "HSE06-D3": -0.92, "ωB97M-V": -0.84}, {"member": "H2O", "note": "0.5 per nm²; O bonded to the surface's Y at 2.41 Å, hydrogen-bonded, with 1 Y–O bond of the slab opened; the search also met a lower product of a reaction, at -1.14 eV in r²SCAN+rVV10; in r²SCAN+rVV10 its class is unchecked against measurements; in RPA+rSE its class is unchecked against measurements", "RPA+rSE": -0.99, "RPA": -0.92, "r²SCAN+rVV10": -1.07, "rev-vdW-DF2": -0.98, "RPBE-D3": -0.91, "HSE06-D3": -1.08, "ωB97M-V": -1.0}, {"member": "HF", "note": "0.5 per nm²; F bonded to the surface's Y at 2.41 Å, hydrogen-bonded, with 1 Y–O bond of the slab opened; the search also met a lower product of a reaction, at -2.37 eV in r²SCAN+rVV10; in r²SCAN+rVV10 its class is unchecked against measurements; in RPA+rSE its class is unchecked against measurements", "RPA+rSE": -0.68, "RPA": -0.57, "r²SCAN+rVV10": -0.81, "rev-vdW-DF2": -0.7, "RPBE-D3": -0.6, "HSE06-D3": -0.76, "ωB97M-V": -0.65}], "agreement": {"margin": 0.05, "all methods": {"on_each_member's_sign": {"agree": 3, "disagree": 0}, "on_each_pair's_order": {"agree": 2, "disagree": 0, "too_close_to_tell": 1}}, "RPA against RPA+rSE": {"on_each_member's_sign": {"agree": 3, "disagree": 0}, "on_each_pair's_order": {"agree": 3, "disagree": 0}, "mean_difference": 0.0767, "mean_absolute_difference_as_percent_of_the_mean_size": 9.3, "mean_absolute_difference_in_changes_between_members_as_percent_of_their_mean_size": 19.4}, "r²SCAN+rVV10 against RPA+rSE": {"on_each_member's_sign": {"agree": 3, "disagree": 0}, "on_each_pair's_order": {"agree": 2, "disagree": 0, "too_close_to_tell": 1}, "mean_difference": -0.0833, "mean_absolute_difference_as_percent_of_the_mean_size": 10.1, "mean_absolute_difference_in_changes_between_members_as_percent_of_their_mean_size": 29.0}, "rev-vdW-DF2 against RPA+rSE": {"on_each_member's_sign": {"agree": 3, "disagree": 0}, "on_each_pair's_order": {"agree": 3, "disagree": 0}, "mean_difference": 0.00333, "mean_absolute_difference_as_percent_of_the_mean_size": 2.0, "mean_absolute_difference_in_changes_between_members_as_percent_of_their_mean_size": 12.9}, "RPBE-D3 against RPA+rSE": {"on_each_member's_sign": {"agree": 3, "disagree": 0}, "on_each_pair's_order": {"agree": 3, "disagree": 0}, "mean_difference": 0.0667, "mean_absolute_difference_as_percent_of_the_mean_size": 8.1, "mean_absolute_difference_in_changes_between_members_as_percent_of_their_mean_size": 12.9}, "HSE06-D3 against RPA+rSE": {"on_each_member's_sign": {"agree": 3, "disagree": 0}, "on_each_pair's_order": {"agree": 3, "disagree": 0}, "mean_difference": -0.0933, "mean_absolute_difference_as_percent_of_the_mean_size": 11.3, "mean_absolute_difference_in_changes_between_members_as_percent_of_their_mean_size": 9.7}, "ωB97M-V against RPA+rSE": {"on_each_member's_sign": {"agree": 3, "disagree": 0}, "on_each_pair's_order": {"agree": 3, "disagree": 0}, "mean_difference": -0.00333, "mean_absolute_difference_as_percent_of_the_mean_size": 2.8, "mean_absolute_difference_in_changes_between_members_as_percent_of_their_mean_size": 19.4}}}]}